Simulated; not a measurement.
{"series": "Light impurities in hexagonal NbN, at N vacancies", "what_changes": "the guest", "about": "These values are gathered from the members' own records, and the series may have further members that aren't given here. A pair of members is compared in the methods that have both. The methods disagree on it if two put it in opposite orders, each by more than any stated margin, and it's otherwise too close to tell if one is within that margin. Signs are counted likewise. A percentage is null where the mean size is within the margin. Agreement between methods doesn't show that they're right.", "quantities": [{"quantity": "the static solution energy from the guest's element, with the removed atom going to its own pure element, in eV", "methods_and_checks": ["Calculated in VASP, in an ideal crystal, at r²SCAN's structures, which began from learned potentials' searches. The other methods are single points. We found no sound measurement for this sort of guest and host, so these values are unchecked."], "members": [{"member": "H", "note": "The guest's element is taken as H₂ gas.", "r²SCAN": 4.79, "r²SCAN+rVV10": 4.95, "PBEsol": 4.63, "RPBE": 4.07}, {"member": "B", "note": "The guest's element is taken as α-rhombohedral B.", "r²SCAN": 3.13, "r²SCAN+rVV10": 3.29, "PBEsol": 3.02, "RPBE": 2.29}, {"member": "C", "note": "The guest's element is taken as diamond, which is not its standard state.", "r²SCAN": 1.79, "r²SCAN+rVV10": 1.93, "PBEsol": 1.83, "RPBE": 1.14}, {"member": "O", "note": "The guest's element is taken as O₂ gas.", "r²SCAN": -1.38, "r²SCAN+rVV10": -1.36, "PBEsol": -1.07, "RPBE": -1.19}, {"member": "F", "note": "The guest's element is taken as F₂ gas.", "r²SCAN": 1.21, "r²SCAN+rVV10": 1.29, "PBEsol": 1.79, "RPBE": 1.37}, {"member": "Cl", "note": "The guest's element is taken as Cl₂ gas. Its own record lists a doubt.", "r²SCAN": 4.4, "r²SCAN+rVV10": 4.35, "PBEsol": 4.31, "RPBE": 4.26}], "agreement": {"margin": 0.03, "all methods": {"on_each_member's_sign": {"agree": 6, "disagree": 0}, "on_each_pair's_order": {"agree": 13, "disagree": 2}}, "r²SCAN+rVV10 against r²SCAN": {"on_each_member's_sign": {"agree": 6, "disagree": 0}, "on_each_pair's_order": {"agree": 15, "disagree": 0}, "mean_difference": 0.085, "mean_absolute_difference_as_percent_of_the_mean_size": 3.7, "mean_absolute_difference_in_changes_between_members_as_percent_of_their_mean_size": 3.7}, "PBEsol against r²SCAN": {"on_each_member's_sign": {"agree": 6, "disagree": 0}, "on_each_pair's_order": {"agree": 15, "disagree": 0}, "mean_difference": 0.095, "mean_absolute_difference_as_percent_of_the_mean_size": 7.7, "mean_absolute_difference_in_changes_between_members_as_percent_of_their_mean_size": 12.2}, "RPBE against r²SCAN": {"on_each_member's_sign": {"agree": 6, "disagree": 0}, "on_each_pair's_order": {"agree": 13, "disagree": 2}, "mean_difference": -0.333, "mean_absolute_difference_as_percent_of_the_mean_size": 16.2, "mean_absolute_difference_in_changes_between_members_as_percent_of_their_mean_size": 19.9}}}, {"quantity": "the static binding energy of an interstitial guest to the vacancy, positive where they attract, in eV", "methods_and_checks": ["Calculated in VASP, in an ideal crystal, at r²SCAN's structures, which began from learned potentials' searches. The other methods are single points. We found no sound measurement for this sort of guest and host, so these values are unchecked."], "members": [{"member": "H", "r²SCAN": 0.47, "r²SCAN+rVV10": 0.5, "PBEsol": 0.7, "RPBE": 0.53}, {"member": "B", "r²SCAN": 5.3, "r²SCAN+rVV10": 5.36, "PBEsol": 5.2, "RPBE": 5.04}, {"member": "C", "r²SCAN": 8.04, "r²SCAN+rVV10": 8.14, "PBEsol": 7.92, "RPBE": 7.42}, {"member": "O", "r²SCAN": 6.18, "r²SCAN+rVV10": 6.28, "PBEsol": 6.13, "RPBE": 5.63}, {"member": "F", "r²SCAN": 3.84, "r²SCAN+rVV10": 3.9, "PBEsol": 3.82, "RPBE": 3.54}, {"member": "Cl", "note": "Its own record lists a doubt.", "r²SCAN": 8.29, "r²SCAN+rVV10": 8.45, "PBEsol": 8.17, "RPBE": 7.55}], "agreement": {"margin": 0.03, "all methods": {"on_each_member's_sign": {"agree": 6, "disagree": 0}, "on_each_pair's_order": {"agree": 15, "disagree": 0}}, "r²SCAN+rVV10 against r²SCAN": {"on_each_member's_sign": {"agree": 6, "disagree": 0}, "on_each_pair's_order": {"agree": 15, "disagree": 0}, "mean_difference": 0.085, "mean_absolute_difference_as_percent_of_the_mean_size": 1.6, "mean_absolute_difference_in_changes_between_members_as_percent_of_their_mean_size": 1.5}, "PBEsol against r²SCAN": {"on_each_member's_sign": {"agree": 6, "disagree": 0}, "on_each_pair's_order": {"agree": 15, "disagree": 0}, "mean_difference": -0.03, "mean_absolute_difference_as_percent_of_the_mean_size": 2.0, "mean_absolute_difference_in_changes_between_members_as_percent_of_their_mean_size": 4.0}, "RPBE against r²SCAN": {"on_each_member's_sign": {"agree": 6, "disagree": 0}, "on_each_pair's_order": {"agree": 15, "disagree": 0}, "mean_difference": -0.402, "mean_absolute_difference_as_percent_of_the_mean_size": 7.9, "mean_absolute_difference_in_changes_between_members_as_percent_of_their_mean_size": 10.1}}}]}